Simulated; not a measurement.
{"formula": "NaLiHgO2", "space_group": "P3m1", "property": "orbital make-up of the electronic states", "method": {"name": "r²SCAN, with Löwdin's projections of the states", "program": "our DFT code", "known_error": "In our tests on 61 crystals, our DFT code and VASP agreed within 0.05 eV on a centre and 1 point on a share nine times in ten, but another choice of orbitals often changes a share by 10 to 60% of itself, and typically moves a centre by 0.1 eV, or by 0.3 for an early metal's d and 0.7 for a metal's p."}, "notes": ["Our DFT code projects the states on free atoms' orbitals, made orthogonal by Löwdin's method, and our own script averages over energy, so counts and shares are approximate.", "A shell's centre is the mean energy of the middle 80% of its filled states, over all its element's atoms, and its marks are the means around their 10% and 90% points. Its count includes its share of the bonds, so a formally empty shell has one too.", "What a shell has below the lowest energy that is counted, as in the 2s bands of N, O and F, is left out, so its count can be short.", "Energies are from the valence-band top, and states are counted down to −12 eV, or −17 for Hg 5d. A shell may have gaps between its marks, so its centre is a mean and needn't be a level. Weight in a distant band can pull a mark far out, and the centre too.", "The shares of the highest filled and the lowest empty state are means over any states that are degenerate with them. Those within 0.3 eV can differ, since a flatter band nearby can outweigh that state.", "These states are calculated without spin–orbit coupling, which would split Hg 5d."], "caution": "Some of these results are doubtful; see the notes after them.", "structure": {"cell": {"a": 3.377, "c": 6.392}, "sites": [["Na", "1a", 0, 0, 0], ["Li", "1b", "1/3", "2/3", 0.2798], ["Hg", "1c", "2/3", "1/3", 0.6014], ["O", "1b", "1/3", "2/3", 0.8026], ["O", "1c", "2/3", "1/3", 0.2603]], "relaxed_in": "r²SCAN", "starting_structure": "a guess, made by putting other elements into a structure that a learned potential had relaxed, and scaling its cell"}, "values": {"filled_shells": {"Hg 5d": {"electrons_per_atom": 9.9, "centre_eV": -5.53, "lower_mark_eV": -6.1, "upper_mark_eV": -3.3}, "O 2p": {"electrons_per_atom": 5.2, "centre_eV": -1.54, "lower_mark_eV": -4.5, "upper_mark_eV": -0.3}}, "shares_within_0.3_eV_of_the_valence_band_top_percent": {"O 2p": 86, "Hg 5d": 11, "the rest": 3}, "shares_within_0.3_eV_of_the_conduction_band_bottom_percent": {"O 2p": 39, "Hg 5d": 3, "the rest": 58}, "shares_of_the_highest_filled_state_percent": {"O 2p": 89, "Hg 5d": 10, "the rest": 1}, "shares_of_the_lowest_empty_state_percent": {"O 2p": 29, "Hg 5d": 3, "the rest": 68}}, "ground_state": {"method": "r²SCAN", "program": "our DFT code", "energy_above_hull_meV_per_atom": 165, "magnetic_order": "none"}, "notes_on_the_results": {"notes": ["The rest of the states lies in shells that aren't named, such as most elements' outer s, or in no orbital, as between the atoms. At the conduction-band bottom it is so large that the named shells are a poor description. Most metals' empty p shells aren't projected on, so their neighbours' counts and shares take in part of that weight.", "The remaining notes are on the crystal's structure and ground state.", "Another structure of this formula, one from our own calculations in space group P4/nmm, lies 163 meV per atom below the crystal.", "At its size, the gap in r²SCAN is typically 20 to 40% too narrow, by our tests, and can be under half the real one."]}, "run_times": {"this_property": ["Our DFT code, r²SCAN single point with density of states (5 atoms, 500 k-points, 3,249-point k-mesh for the density of states): 53 s on 4 vCPUs (Intel Xeon)."]}}